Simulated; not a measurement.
{"material": "Pnma ScAlO₃(100) on F-43m CdS(110)", "family": "junctions of semiconductors and insulators", "design": {"substrate": "CdS F-43m", "film": "ScAlO3", "fit": 1}, "method": "One abrupt interface between two stoichiometric slabs in vacuum, at 0 K, with the film strained to the substrate. Indices are on the axes of each space group's standard setting. Each crystal was relaxed beforehand in r²SCAN+rVV10 in VASP. The learned potential PET-MAD ranked its faces and endings, and with D3 chose the arrangement, and but for magnetic metals and some other magnets set the film's thinning and inner displacements and each slab's far face, which DFT holds as they are. r²SCAN+rVV10 in our DFT code (PAW, 480 eV, dipole correction) relaxed up to 6 Å on each side of the interface, and the same atoms of each slab alone, for up to three pairs of endings. The values are those of the pair with the highest work of separation less the cost of its two cuts, which is the potential's less what the bare slabs gain in DFT. Band edges are those of the unstrained bulk crystals in HSE06, plus any spin–orbit shift from r²SCAN in VASP, lined up by the atoms' potentials in each slab's middle, and followed to the interface along any field there.", "check_against_measurements": {"summary": "The valence offsets were compared with published measurements on 103 pairs, whatever face was measured, and the conduction offsets on 40, many of them derived from measured gaps. They were 0.91 and 0.93 eV off (root mean square). Half of the valence offsets were within 0.38 eV, but 19 missed by over 1 eV, and the worst by 3.9 eV. Sorted afterwards, those with a face that is said to be made neutral by a partly filled plane, or with a warning of a field, did no better than predicting no change, and those with a gap of over 6 eV were about 1.2 eV off. The work and the dipole are unchecked. About a fifth of the library was added after this comparison: most of its magnets, ordered alloys and semimetals, every crystal of over 24 atoms, and those with Pr, Nd or a noble gas.", "properties": {"valence offset": {"bar": "missed, with a mean error in a change of 0.92 eV, against a bar of 0.35 and 1.76 for predicting no change", "least_change_taken_as_resolved": "0.95 eV"}, "conduction offset": {"bar": "missed, with a mean error in a change of 0.70 eV, against a bar of 0.35 and 1.42 for predicting no change", "least_change_taken_as_resolved": "0.95 eV"}}}, "known_limit": "Our DFT code often warns that a k-mesh, which is shifted off Γ, lacks the crystal's symmetry. For 107 bulk crystals with that warning, the HSE06 gaps were within 0.1 eV of VASP's. Its effect on the slabs is untested.", "warnings": ["Nothing tests how far the two crystals would react in time, or whether this interface could be grown. Other faces, endings or oxygen contents can give very different values."], "substrate": {"formula": "CdS", "space_group": "F-43m", "lattice_lengths_A": [5.862, 5.862, 5.862], "face": "(110)", "cells_in_the_ending": 1, "outer_planes_before_relaxing": "CdS, CdS at 2.1 Å", "on_the_relaxed_bare_face": "each element's outermost atom lies at a depth of 0.0 Å for S and 0.7 Å for Cd", "hse06_gap_eV": 2.11, "r2scan_rvv10_gap_without_spin_orbit_coupling_eV": 1.5, "spin_orbit_coupling_included": true, "bare_ionisation_energy_eV": 6.69, "bare_electron_affinity_eV": 4.58}, "film": {"formula": "ScAlO3", "space_group": "Pnma", "lattice_lengths_A": [5.224, 7.183, 4.926], "face": "(100)", "cells_in_the_ending": 1, "outer_planes_before_relaxing": "O₂, ScO at 0.7 Å, Al₂O at 1.1 Å, Sc at 1.4 Å", "on_the_relaxed_bare_face": "each element's outermost atom lies at a depth of 0.0 Å for O, 0.6 Å for Sc and 0.9 Å for Al", "note": "The lattice lengths are the unstrained crystal's, and the bare levels the strained film's.", "hse06_gap_eV": 6.54, "r2scan_rvv10_gap_without_spin_orbit_coupling_eV": 5.15, "spin_orbit_coupling_included": false, "bare_ionisation_energy_eV": 7.97, "bare_electron_affinity_eV": 1.44}, "fit": "2 cells of ScAlO₃(100) on 3 of CdS(110), with [010] along [1-1-2], in 72.9 Å² and 206 atoms; the film is strained by +3.1% and −0.1% in the plane and −0.7% along its normal", "values": {"valence_offset_eV": -1.9, "conduction_offset_eV": 2.53, "work_of_separation_J_per_m2": 0.66, "shortest_distance_across_A": 2.18, "interface_dipole_eV": -0.62, "alignment": "straddling (type I), with the lower conduction edge in CdS and the higher valence edge in CdS"}, "standard_errors": {}, "definitions": {"valence_offset_eV": "The film's valence edge less the substrate's.", "conduction_offset_eV": "The film's conduction edge less the substrate's.", "work_of_separation_J_per_m2": "The energy to part the interface into two relaxed slabs, with the film still strained.", "shortest_distance_across_A": "The shortest distance between an atom of the substrate and one of the film.", "interface_dipole_eV": "How far joining raises the film's levels against the substrate's, from where a common vacuum level puts them."}, "search": ["the learned potential PET-MAD, with D3's dispersion, relaxed 32 placings, and has a work of separation of 0.69 J/m² for this one", "CdS ends, before relaxing and in one cell of its face, in CdS, CdS at 2.1 Å", "ScAlO₃ ends, before relaxing and in one cell of its face, in O₂, ScO at 0.7 Å, Al₂O at 1.1 Å, Sc at 1.4 Å"], "other_endings": [], "bonding": "shortest distance across 2.18 Å (O–Cd, the film's atom first); contacts within 1.17 times their covalent radii and 0.7 Å of both atoms' shortest: O–Cd 4.1 per nm² at 2.18–2.45 Å, Sc–S 2.7 per nm² at 2.63–2.74 Å", "structure": {"cell_A": [[4.145, 5.862, 0.0], [-8.29, 5.862, 0.0], [0.0, 0.0, 53.76]], "symbols": "Cd S Cd S Cd S Cd S Cd S Cd S Cd S Cd S Cd S Cd S Cd S Cd S Cd S Cd S Cd S Cd S Cd S Cd S Cd S Cd S Cd S Cd S Cd S Cd S Cd S Cd S Cd S Cd S Cd S Cd S Cd S Cd S Cd S O O Sc O Al Al O Sc O O O O Sc O Al Al O Sc O O O O Sc O Al Al O Sc O O O O Sc O Al Al O Sc O O O O Sc O Al Al O Sc O O O O Sc O Al Al O Sc O O O O Sc O Al Al O Sc O O O O Sc O Al Al O Sc O O O O Sc O Al Al O Sc O O O O Sc O Al Al O Sc O O O O Sc O Al Al O Sc O O O O Sc O Al Al O Sc O O O O Sc O Al Al O Sc O O O O Sc O Al Al O Sc O O", "substrate_atoms": 66, "positions_from_the_learned_potential_A": [[-4.14, 6.3, 7.59], [-2.06, 7.45, 6.94], [-2.07, 8.83, 9.04], [-4.14, 10.28, 9.21], [-4.14, 5.91, 11.27], [-2.07, 7.37, 11.18], [-2.07, 8.79, 13.28], [-4.15, 10.26, 13.28], [-4.15, 5.86, 15.35], [-2.07, 7.33, 15.35], [-2.07, 8.79, 17.43], [-4.15, 10.26, 17.43], [-4.15, 5.86, 19.5], [-2.07, 7.33, 19.5], [-2.07, 8.79, 21.57], [-4.15, 10.26, 21.57], [-4.17, 5.98, 23.57], [-2.0, 7.26, 23.53], [-2.23, 9.09, 25.28], [-4.56, 10.11, 25.4], [-3.73, 5.82, 27.44], [-2.46, 7.9, 27.38], [0.01, 0.44, 7.59], [-6.21, 7.45, 6.94], [2.08, 2.96, 9.04], [0.01, 4.42, 9.21], [0.0, 0.05, 11.27], [-6.21, 7.37, 11.18], [2.07, 2.93, 13.28], [0.0, 4.4, 13.28], [0.0, 0.0, 15.35], [-6.22, 7.33, 15.35], [2.07, 2.93, 17.43], [0.0, 4.4, 17.43], [0.0, 0.0, 19.5], [-6.22, 7.33, 19.5], [2.07, 2.93, 21.57], [0.0, 4.4, 21.57], [-0.08, 0.09, 23.54], [-6.3, 7.35, 23.71], [-6.4, 8.43, 26.13], [0.08, 4.53, 26.03], [3.63, 5.61, 27.42], [-6.3, 6.35, 27.62], [0.01, 6.3, 7.59], [-2.06, 1.59, 6.94], [-2.07, 2.96, 9.04], [-4.14, 4.42, 9.21], [0.0, 5.91, 11.27], [-2.07, 1.51, 11.18], [-2.07, 2.93, 13.28], [-4.15, 4.4, 13.28], [0.0, 5.86, 15.35], [-2.07, 1.47, 15.35], [-2.07, 2.93, 17.43], [-4.15, 4.4, 17.43], [0.0, 5.86, 19.5], [-2.07, 1.47, 19.5], [-2.07, 2.93, 21.57], [-4.15, 4.4, 21.57], [0.07, 5.73, 23.77], [-2.12, 1.53, 23.68], [-1.93, 3.05, 25.71], [-4.09, 4.33, 25.49], [-0.3, 6.73, 27.53], [-2.1, 1.76, 27.94], [-1.28, 4.02, 46.82], [0.97, 7.22, 46.82], [-0.69, 5.99, 46.18], [-4.53, 4.31, 46.32], [-1.9, 9.2, 45.89], [-4.12, 6.07, 45.89], [0.92, 4.85, 45.88], [-2.92, 3.18, 45.87], [-2.47, 5.57, 45.03], [-0.89, 7.81, 45.03], [-0.81, 3.38, 44.32], [1.74, 6.98, 44.32], [-2.78, 7.48, 43.76], [-3.41, 3.52, 43.68], [0.21, 7.59, 43.42], [-1.9, 4.61, 43.42], [-0.35, 5.76, 43.26], [-0.9, 1.75, 43.04], [-2.86, 5.88, 42.39], [-1.3, 8.09, 42.39], [-1.31, 3.7, 41.83], [1.26, 7.35, 41.83], [-0.91, 6.15, 41.15], [-4.48, 4.28, 41.05], [-1.87, 9.03, 40.82], [-3.94, 6.1, 40.82], [0.75, 4.98, 40.59], [-2.83, 3.11, 40.48], [-2.42, 5.56, 39.8], [-0.85, 7.78, 39.8], [-0.85, 3.38, 39.24], [1.72, 7.02, 39.24], [-2.83, 7.51, 38.56], [-3.4, 3.52, 38.45], [0.2, 7.56, 38.22], [-1.87, 4.63, 38.22], [-0.34, 5.74, 38.0], [-0.91, 1.75, 37.89], [-2.89, 5.88, 37.21], [-1.32, 8.1, 37.21], [-1.31, 3.7, 36.65], [1.26, 7.35, 36.65], [-0.91, 6.15, 35.97], [-4.48, 4.28, 35.86], [-1.87, 9.03, 35.63], [-3.94, 6.1, 35.63], [0.75, 4.98, 35.4], [-2.83, 3.11, 35.29], [-2.42, 5.56, 34.62], [-0.85, 7.78, 34.62], [-0.89, 3.39, 34.06], [1.73, 7.02, 34.05], [-2.84, 7.52, 33.41], [-3.39, 3.52, 33.22], [0.22, 7.55, 33.03], [-1.86, 4.64, 33.05], [-0.32, 5.74, 32.78], [-0.89, 1.78, 32.7], [-2.87, 5.88, 32.07], [-1.33, 8.15, 32.14], [-1.3, 3.78, 31.32], [1.35, 7.36, 31.45], [-0.91, 6.02, 30.72], [-4.63, 4.32, 30.57], [-1.84, 8.84, 30.54], [-3.82, 6.1, 30.57], [0.74, 5.04, 30.13], [-2.99, 3.16, 30.12], [-2.59, 5.28, 29.45], [-0.59, 7.78, 29.7], [-5.43, 6.95, 46.82], [-3.17, 10.15, 46.82], [-4.83, 8.92, 46.18], [-0.39, 1.38, 46.32], [2.24, 6.27, 45.89], [0.03, 3.14, 45.89], [-3.22, 7.78, 45.88], [-7.07, 6.11, 45.87], [1.67, 2.64, 45.03], [3.26, 4.88, 45.03], [-4.96, 6.31, 44.32], [-2.41, 9.91, 44.32], [1.36, 4.54, 43.76], [-7.56, 6.45, 43.68], [-3.93, 10.52, 43.42], [-6.04, 7.54, 43.42], [-4.5, 8.69, 43.26], [-5.04, 4.68, 43.04], [1.28, 2.94, 42.39], [2.84, 5.15, 42.39], [-5.46, 6.64, 41.83], [-2.89, 10.28, 41.83], [-5.05, 9.08, 41.15], [-0.34, 1.35, 41.05], [2.28, 6.1, 40.82], [0.2, 3.16, 40.82], [-3.4, 7.91, 40.59], [-6.97, 6.04, 40.48], [1.72, 2.63, 39.8], [3.3, 4.84, 39.8], [-4.99, 6.31, 39.24], [-2.42, 9.96, 39.24], [1.32, 4.58, 38.56], [-7.55, 6.45, 38.45], [-3.94, 10.49, 38.22], [-6.02, 7.56, 38.22], [-4.48, 8.67, 38.0], [-5.05, 4.69, 37.89], [1.26, 2.95, 37.21], [2.83, 5.17, 37.21], [-5.46, 6.64, 36.65], [-2.89, 10.28, 36.65], [-5.05, 9.08, 35.97], [-0.34, 1.35, 35.86], [2.28, 6.1, 35.63], [0.2, 3.16, 35.63], [-3.4, 7.91, 35.4], [-6.97, 6.04, 35.29], [1.72, 2.63, 34.62], [3.3, 4.84, 34.62], [-5.0, 6.31, 34.04], [-2.44, 9.95, 34.04], [1.33, 4.6, 33.42], [-7.53, 6.42, 33.22], [-3.95, 10.48, 33.01], [-6.0, 7.58, 33.03], [-4.49, 8.68, 32.77], [-5.11, 4.67, 32.68], [1.12, 2.96, 32.21], [2.82, 5.16, 32.05], [-5.43, 6.59, 31.42], [-2.88, 10.25, 31.35], [-4.88, 9.11, 30.63], [-0.41, 1.48, 30.62], [2.3, 6.02, 30.51], [0.38, 3.27, 30.59], [-3.37, 7.86, 30.23], [-7.05, 6.31, 30.12], [1.76, 2.54, 29.73], [3.53, 5.04, 29.52]], "relaxed_positions_A": [[-4.14, 6.3, 7.59], [-2.06, 7.45, 6.94], [-2.07, 8.83, 9.04], [-4.14, 10.28, 9.21], [-4.14, 5.91, 11.27], [-2.07, 7.37, 11.18], [-2.07, 8.79, 13.28], [-4.15, 10.26, 13.28], [-4.15, 5.86, 15.35], [-2.07, 7.33, 15.35], [-2.07, 8.79, 17.43], [-4.15, 10.26, 17.43], [-4.15, 5.86, 19.5], [-2.07, 7.33, 19.5], [-2.07, 8.79, 21.57], [-4.15, 10.26, 21.57], [-4.17, 5.97, 23.56], [-2.0, 7.26, 23.54], [-2.22, 9.1, 25.27], [-4.57, 10.11, 25.4], [-3.73, 5.86, 27.44], [-2.43, 7.92, 27.39], [0.01, 0.44, 7.59], [-6.21, 7.45, 6.94], [2.08, 2.96, 9.04], [0.01, 4.42, 9.21], [0.0, 0.05, 11.27], [-6.21, 7.37, 11.18], [2.07, 2.93, 13.28], [0.0, 4.4, 13.28], [0.0, 0.0, 15.35], [-6.22, 7.33, 15.35], [2.07, 2.93, 17.43], [0.0, 4.4, 17.43], [0.0, 0.0, 19.5], [-6.22, 7.33, 19.5], [2.07, 2.93, 21.57], [0.0, 4.4, 21.57], [-0.08, 0.09, 23.54], [-6.3, 7.35, 23.71], [-6.39, 8.42, 26.11], [0.09, 4.53, 26.04], [3.62, 5.61, 27.42], [-6.3, 6.33, 27.61], [0.01, 6.3, 7.59], [-2.06, 1.59, 6.94], [-2.07, 2.96, 9.04], [-4.14, 4.42, 9.21], [0.0, 5.91, 11.27], [-2.07, 1.51, 11.18], [-2.07, 2.93, 13.28], [-4.15, 4.4, 13.28], [0.0, 5.86, 15.35], [-2.07, 1.47, 15.35], [-2.07, 2.93, 17.43], [-4.15, 4.4, 17.43], [0.0, 5.86, 19.5], [-2.07, 1.47, 19.5], [-2.07, 2.93, 21.57], [-4.15, 4.4, 21.57], [0.06, 5.74, 23.76], [-2.12, 1.53, 23.68], [-1.93, 3.05, 25.69], [-4.08, 4.34, 25.5], [-0.29, 6.74, 27.52], [-2.1, 1.77, 27.94], [-1.28, 4.02, 46.83], [0.98, 7.21, 46.83], [-0.69, 5.99, 46.19], [-4.53, 4.31, 46.34], [-1.9, 9.2, 45.91], [-4.12, 6.07, 45.91], [0.92, 4.85, 45.89], [-2.92, 3.18, 45.89], [-2.47, 5.57, 45.04], [-0.89, 7.81, 45.04], [-0.81, 3.37, 44.34], [1.74, 6.98, 44.34], [-2.78, 7.47, 43.77], [-3.41, 3.52, 43.7], [0.22, 7.59, 43.44], [-1.89, 4.61, 43.44], [-0.35, 5.75, 43.28], [-0.9, 1.74, 43.05], [-2.86, 5.87, 42.4], [-1.3, 8.08, 42.4], [-1.31, 3.7, 41.85], [1.26, 7.35, 41.84], [-0.9, 6.15, 41.17], [-4.48, 4.27, 41.06], [-1.87, 9.02, 40.83], [-3.94, 6.09, 40.83], [0.75, 4.98, 40.6], [-2.83, 3.11, 40.49], [-2.42, 5.56, 39.82], [-0.85, 7.77, 39.82], [-0.85, 3.38, 39.25], [1.72, 7.02, 39.25], [-2.83, 7.51, 38.58], [-3.4, 3.52, 38.47], [0.21, 7.56, 38.24], [-1.87, 4.63, 38.24], [-0.34, 5.74, 38.01], [-0.91, 1.75, 37.9], [-2.89, 5.88, 37.22], [-1.31, 8.1, 37.23], [-1.31, 3.7, 36.66], [1.26, 7.35, 36.66], [-0.9, 6.15, 35.98], [-4.48, 4.27, 35.88], [-1.87, 9.02, 35.65], [-3.94, 6.09, 35.65], [0.75, 4.98, 35.42], [-2.83, 3.11, 35.31], [-2.42, 5.56, 34.63], [-0.85, 7.77, 34.63], [-0.89, 3.39, 34.08], [1.73, 7.02, 34.07], [-2.85, 7.52, 33.42], [-3.39, 3.52, 33.23], [0.22, 7.55, 33.04], [-1.86, 4.64, 33.06], [-0.32, 5.74, 32.79], [-0.88, 1.78, 32.71], [-2.86, 5.87, 32.08], [-1.33, 8.16, 32.16], [-1.3, 3.78, 31.34], [1.36, 7.37, 31.47], [-0.92, 6.0, 30.72], [-4.63, 4.32, 30.58], [-1.84, 8.83, 30.56], [-3.83, 6.1, 30.58], [0.75, 5.04, 30.14], [-3.0, 3.16, 30.13], [-2.6, 5.28, 29.47], [-0.58, 7.77, 29.72], [-5.43, 6.95, 46.83], [-3.17, 10.14, 46.83], [-4.83, 8.92, 46.19], [-0.38, 1.38, 46.34], [2.24, 6.27, 45.91], [0.03, 3.14, 45.91], [-3.22, 7.78, 45.89], [-7.07, 6.11, 45.89], [1.68, 2.64, 45.04], [3.26, 4.88, 45.04], [-4.96, 6.3, 44.34], [-2.41, 9.91, 44.34], [1.36, 4.54, 43.77], [-7.55, 6.45, 43.7], [-3.93, 10.52, 43.44], [-6.04, 7.54, 43.44], [-4.5, 8.68, 43.28], [-5.04, 4.67, 43.05], [1.28, 2.94, 42.4], [2.84, 5.15, 42.4], [-5.46, 6.63, 41.85], [-2.89, 10.28, 41.84], [-5.05, 9.08, 41.17], [-0.34, 1.34, 41.06], [2.28, 6.09, 40.83], [0.21, 3.16, 40.83], [-3.4, 7.91, 40.6], [-6.97, 6.04, 40.49], [1.72, 2.62, 39.82], [3.3, 4.84, 39.82], [-4.99, 6.31, 39.25], [-2.42, 9.95, 39.25], [1.32, 4.57, 38.58], [-7.54, 6.45, 38.47], [-3.94, 10.49, 38.24], [-6.01, 7.56, 38.24], [-4.48, 8.67, 38.01], [-5.05, 4.68, 37.9], [1.26, 2.95, 37.22], [2.83, 5.17, 37.23], [-5.46, 6.63, 36.66], [-2.89, 10.28, 36.66], [-5.05, 9.08, 35.98], [-0.34, 1.34, 35.88], [2.28, 6.09, 35.65], [0.21, 3.16, 35.65], [-3.4, 7.91, 35.42], [-6.97, 6.04, 35.31], [1.72, 2.62, 34.63], [3.3, 4.84, 34.63], [-5.0, 6.3, 34.06], [-2.44, 9.95, 34.06], [1.33, 4.6, 33.43], [-7.53, 6.42, 33.23], [-3.95, 10.47, 33.02], [-6.0, 7.58, 33.04], [-4.49, 8.67, 32.78], [-5.11, 4.66, 32.69], [1.12, 2.96, 32.22], [2.82, 5.16, 32.05], [-5.43, 6.57, 31.45], [-2.89, 10.24, 31.36], [-4.87, 9.13, 30.63], [-0.41, 1.49, 30.64], [2.3, 6.02, 30.53], [0.39, 3.26, 30.6], [-3.36, 7.85, 30.25], [-7.06, 6.31, 30.13], [1.77, 2.52, 29.75], [3.53, 5.05, 29.53]], "largest_force_eV_per_A": 0.049}, "run_times": ["structure search with the learned potential PET-MAD and D3 (206 atoms): 378 s on 16 vCPUs (Intel Xeon).", "r²SCAN+rVV10 potentials and edges of a bulk crystal in our DFT code, 2 runs (2 to 20 atoms): 5 to 13 s each on 16 vCPUs (AMD EPYC, Intel Xeon).", "HSE06 band edges of a bulk crystal in our DFT code, 2 runs (2 to 20 atoms): 7 to 11 s each on 16 vCPUs (AMD EPYC, Intel Xeon).", "r²SCAN+rVV10 relaxation of a slab in our DFT code, 3 runs (66 to 206 atoms): 39 to 394 s each on 16 vCPUs (AMD EPYC).", "r²SCAN+rVV10 single point of a slab in our DFT code, 3 runs (66 to 206 atoms): 60 to 250 s each on 16 vCPUs (AMD EPYC)."]}